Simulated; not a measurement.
{"title": "Ordered monolayers of R–SH (R = octyl) on bare Au(111)", "method": "Plane-wave PAW DFT in VASP 6.6.1, at 0 K with no vibrations. rev-vdW-DF2 relaxed the structures, and r²SCAN+rVV10, optB88-vdW and BEEF-vdW are single points on those. The three vdW-DFs use VASP's recommended PAW datasets at 500 eV, and r²SCAN+rVV10 harder ones at 600 eV. The single points have real-space projectors, a dipole correction and on a metal a finer mesh of k-points than the relaxations. Smearing is Gaussian, of 0.15 eV on a metal and otherwise 0.03, and energies are extrapolated to none. At each density, rigid molecules with extended chains were packed from random starts, the learned potential PET-MAD-S with D3 relaxed and varied the best of those, and DFT relaxed the lowest few. The free molecule is the lowest of up to four conformers, with its chain extended. Where a layer seemed to lie too high it had a further start, which was built from a like layer with another tail or on a like face, or came from a longer search on the potential.", "known_errors": "This kind of calculation missed our marks against measured monolayers, each of which was compared at its measured density, or else at the one with the lowest energy per molecule. For 33 layers the change of work function was off by 0.5 to 0.6 eV (69 to 87%, by the functional), mostly too negative, which is about as poor as guessing one value. Only 8 of those were measured from a clean face, and there rev-vdW-DF2 was off by 0.4 eV (56%). The tilts of 22 were off by 23° (109%), mostly too large. The thicknesses of 13 were off by 18%, and the densities of 18 by 19%, both mostly too small. The energies are unchecked. A second, harder search of 55 random layers found a packing over 0.1 eV lower for 3 of them, by up to 0.3 eV (16%). It moved their changes of work function, which depend strongly on the packing, by about 0.14 eV (12%) on average, and by up to 1.6 eV. Finer k-points moved 16 layers' energies by at most 0.02 eV (0.3% on average). The layer is a perfect crystal with at most three molecules in its cell, on a flat face. So small a cell can space the heads unevenly, which overstates a layer's crowding. A real layer has disordered chains, domains and pinholes, and may rebuild the face, as thiolates do on Cu, Ag and Au by binding adatoms. The search started from the stated form of the head, with acidic protons free to move, so another form may be lower. No barrier to forming the layer, or to its falling apart, was calculated. The energies leave out the entropy that a gas loses on binding, and any solvent, so they don't by themselves say which density forms. ", "face": {"name": "bare Au(111)", "made": "The slab was cut from the bulk crystal, with 4 atomic layers. The lowest 2 are held at the bulk's places. It keeps the lattice constants of r²SCAN+rVV10, and was relaxed again in each layer's own cell.", "caveat": "The slab lacks the real face's herringbone reconstruction."}, "molecule": {"formula": "C₈H₁₈S", "smiles": "SCCCCCCCC", "R": "octyl"}, "equation": "R–SH → RS* + ½ H₂", "notation": "* marks what is on the face, and a negative energy is downhill from the clean face and the gas. A tilt is from the face's normal, and the thickness runs from the clean face's highest atom to each molecule's highest, both other than H, and is averaged over the cell's molecules. The change of work function is that of the vacuum level over the face, against that under the slab.", "layers": [{"molecules_per_nm²": 5.49, "area_per_molecule_Å²": 18.2, "molecules_in_the_cell": 2, "k_points": "6×9", "energy_of_the_equation_per_molecule_eV": {"rev-vdW-DF2": -1.02, "r²SCAN+rVV10": -1.1, "optB88-vdW": -1.25}, "energy_per_area_in_rev-vdW-DF2_eV_per_nm²": -5.6, "change_of_work_function_eV": {"rev-vdW-DF2": -1.46, "r²SCAN+rVV10": -1.34, "optB88-vdW": -1.41}, "work_function_of_the_clean_slab_eV": {"rev-vdW-DF2": 5.48, "r²SCAN+rVV10": 5.28, "optB88-vdW": 5.49, "BEEF-vdW": 5.37}, "tilt_of_each_tail_degrees": [24, 25], "thickness_Å": 11.3, "gauche_bonds_within_the_cell's_tails": 0, "each_molecule's_bonds_to_the_face_Å": ["S–Au 2.47, S–Au 2.57", "S–Au 2.51, S–Au 2.53"], "packings_relaxed_with_the_potential": 80, "DFT's_other_packings_above_it_eV_per_molecule": [0.01, 0.01, 0.14]}, {"molecules_per_nm²": 4.58, "area_per_molecule_Å²": 21.8, "molecules_in_the_cell": 1, "k_points": "9×9", "energy_of_the_equation_per_molecule_eV": {"rev-vdW-DF2": -1.17, "r²SCAN+rVV10": -1.24, "optB88-vdW": -1.4}, "energy_per_area_in_rev-vdW-DF2_eV_per_nm²": -5.4, "change_of_work_function_eV": {"rev-vdW-DF2": -1.44, "r²SCAN+rVV10": -1.34, "optB88-vdW": -1.4}, "work_function_of_the_clean_slab_eV": {"rev-vdW-DF2": 5.44, "r²SCAN+rVV10": 5.25, "optB88-vdW": 5.46, "BEEF-vdW": 5.34}, "tilt_of_each_tail_degrees": [37], "thickness_Å": 10.4, "gauche_bonds_within_the_cell's_tails": 0, "each_molecule's_bonds_to_the_face_Å": ["S–Au 2.48, S–Au 2.50"], "packings_relaxed_with_the_potential": 54, "DFT's_other_packings_above_it_eV_per_molecule": [0.05]}, {"molecules_per_nm²": 3.92, "area_per_molecule_Å²": 25.5, "molecules_in_the_cell": 2, "k_points": "4×9", "energy_of_the_equation_per_molecule_eV": {"rev-vdW-DF2": -1.16, "r²SCAN+rVV10": -1.23, "optB88-vdW": -1.37}, "energy_per_area_in_rev-vdW-DF2_eV_per_nm²": -4.6, "change_of_work_function_eV": {"rev-vdW-DF2": -1.38, "r²SCAN+rVV10": -1.29, "optB88-vdW": -1.35}, "work_function_of_the_clean_slab_eV": {"rev-vdW-DF2": 5.49, "r²SCAN+rVV10": 5.3, "optB88-vdW": 5.51, "BEEF-vdW": 5.39}, "tilt_of_each_tail_degrees": [44, 44], "thickness_Å": 9.4, "gauche_bonds_within_the_cell's_tails": 0, "each_molecule's_bonds_to_the_face_Å": ["S–Au 2.48, S–Au 2.49", "S–Au 2.48, S–Au 2.48"], "packings_relaxed_with_the_potential": 80, "DFT's_other_packings_above_it_eV_per_molecule": [0.13]}], "between_the_densities": {"molecules_per_nm²_with_the_lowest_energy_per_molecule": {"rev-vdW-DF2": 4.58, "r²SCAN+rVV10": 4.58, "optB88-vdW": 4.58, "BEEF-vdW": 4.58}, "one_density_is_within_0.05_eV_of_the_lowest_in_every_method": true, "energy_of_each_added_molecule_eV": {"from 3.92 to 4.58 per nm²": {"rev-vdW-DF2": -1.2, "r²SCAN+rVV10": -1.3, "optB88-vdW": -1.6, "BEEF-vdW": -0.6}, "from 4.58 to 5.49 per nm²": {"rev-vdW-DF2": -0.3, "r²SCAN+rVV10": -0.4, "optB88-vdW": -0.4}}, "note": "An added molecule's energy is a small difference between two layers, which magnifies their errors several times."}, "structure_of_one_layer": {"molecules_per_nm²": 4.58, "cell_Å": [[-0.0, 5.022, 0.0], [-4.349, -2.511, 0.0], [0.0, 0.0, 36.0]], "atoms_Å": ["Au -2.90 1.67 1.00 held", "Au -1.45 0.84 3.37 held", "Au 0.00 -0.03 5.72", "Au -2.84 1.75 8.28", "Au -1.45 -0.84 1.00 held", "Au 0.00 3.35 3.37 held", "Au -2.85 0.02 5.77", "Au -1.51 -0.76 8.27", "Au 0.00 1.67 1.00 held", "Au -2.90 -1.67 3.37 held", "Au -1.50 2.53 5.77", "Au 0.01 1.70 7.98", "S -4.34 1.56 10.24", "C -4.47 3.16 11.13", "C -5.19 2.97 12.46", "C -5.48 4.32 13.14", "C -6.16 4.17 14.50", "C -6.49 5.52 15.14", "C -7.15 5.40 16.52", "C -7.46 6.76 17.14", "C -8.11 6.66 18.52", "H -5.03 3.87 10.50", "H -3.45 3.56 11.26", "H -4.58 2.34 13.13", "H -6.14 2.43 12.30", "H -6.12 4.92 12.46", "H -4.54 4.89 13.25", "H -5.51 3.59 15.18", "H -7.09 3.58 14.39", "H -5.56 6.11 15.24", "H -7.15 6.10 14.47", "H -8.09 4.82 16.43", "H -6.50 4.83 17.20", "H -8.12 7.34 16.46", "H -6.53 7.35 17.22", "H -7.45 6.14 19.24", "H -8.34 7.65 18.94", "H -9.06 6.09 18.48"]}, "run_times": ["rev-vdW-DF2 relaxation of a molecule in VASP, with the learned potential PET-MAD-S choosing the steps, 2 runs (27 atoms): 268 to 273 s each on 32 vCPUs (AMD EPYC).", "single points of a molecule in VASP, in rev-vdW-DF2, optB88-vdW, BEEF-vdW (27 atoms): 271 s on 32 vCPUs (AMD EPYC).", "single points of a molecule in VASP, in r²SCAN+rVV10 (27 atoms): 659 s on 32 vCPUs (AMD EPYC).", "rev-vdW-DF2 relaxation of a molecule in VASP, with the learned potential PET-MAD-S choosing the steps (2 atoms): 160 s on 8 vCPUs (AMD EPYC).", "single points of a molecule in VASP, in rev-vdW-DF2, optB88-vdW, BEEF-vdW (2 atoms): 206 s on 8 vCPUs (AMD EPYC).", "single points of a molecule in VASP, in r²SCAN+rVV10 (2 atoms): 183 s on 8 vCPUs (AMD EPYC).", "search over packings with the learned potential PET-MAD-S and D3, 2 runs (72 to 80 atoms): 377 to 645 s each on 32 vCPUs (AMD EPYC, Intel Xeon).", "rev-vdW-DF2 relaxation in VASP, with the learned potential PET-MAD-S choosing the steps, 7 runs (72 to 80 atoms): 707 to 5,058 s each on 32 vCPUs (AMD EPYC, Intel Xeon).", "rev-vdW-DF2 relaxation in VASP, with the learned potential PET-MAD-S choosing the steps, 9 runs (12 to 38 atoms): 606 to 4,770 s each on 16 vCPUs (AMD EPYC).", "single points in VASP, in rev-vdW-DF2, optB88-vdW, BEEF-vdW, 3 runs (72 to 80 atoms): 1,855 to 2,236 s each on 32 vCPUs (AMD EPYC, Intel Xeon).", "single points in VASP, in r²SCAN+rVV10, 6 runs (12 to 80 atoms): 898 to 4,438 s each on 32 vCPUs (AMD EPYC, Intel Xeon).", "single points in VASP, in rev-vdW-DF2, with spin, 2 runs (72 to 80 atoms): 604 to 788 s each on 32 vCPUs (AMD EPYC).", "single points in VASP, in rev-vdW-DF2, optB88-vdW, BEEF-vdW, 5 runs (12 to 38 atoms): 1,269 to 2,278 s each on 16 vCPUs (AMD EPYC).", "search over packings with the learned potential PET-MAD-S and D3 (38 atoms): 168 s on 16 vCPUs (AMD EPYC).", "single points in VASP, in rev-vdW-DF2, with spin (38 atoms): 562 s on 16 vCPUs (AMD EPYC)."]}